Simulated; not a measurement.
{"material": "P4/nmm LaCuOS(101) on P3₁21 Te(10-10)", "family": "junctions of semiconductors and insulators", "design": {"substrate": "Te", "film": "LaCuOS", "fit": 1}, "method": "One abrupt interface between two stoichiometric slabs in vacuum, at 0 K, with the film strained to the substrate. Indices are on the axes of each space group's standard setting. Each crystal was relaxed beforehand in r²SCAN+rVV10 in VASP. The learned potential PET-MAD ranked its faces and endings, and with D3 chose the arrangement, and but for magnetic metals and some other magnets set the film's thinning and inner displacements and each slab's far face, which DFT holds as they are. r²SCAN+rVV10 in our DFT code (PAW, 480 eV, dipole correction) relaxed up to 6 Å on each side of the interface, and the same atoms of each slab alone, for up to three pairs of endings. The values are those of the pair with the highest work of separation less the cost of its two cuts, which is the potential's less what the bare slabs gain in DFT. Band edges are those of the unstrained bulk crystals in HSE06, plus any spin–orbit shift from r²SCAN in VASP, lined up by the atoms' potentials in each slab's middle, and followed to the interface along any field there.", "check_against_measurements": {"summary": "The valence offsets were compared with published measurements on 103 pairs, whatever face was measured, and the conduction offsets on 40, many of them derived from measured gaps. They were 0.91 and 0.93 eV off (root mean square). Half of the valence offsets were within 0.38 eV, but 19 missed by over 1 eV, and the worst by 3.9 eV. Sorted afterwards, those with a face that is said to be made neutral by a partly filled plane, or with a warning of a field, did no better than predicting no change, and those with a gap of over 6 eV were about 1.2 eV off. The work and the dipole are unchecked. About a fifth of the library was added after this comparison: most of its magnets, ordered alloys and semimetals, every crystal of over 24 atoms, and those with Pr, Nd or a noble gas.", "properties": {"valence offset": {"bar": "missed, with a mean error in a change of 0.92 eV, against a bar of 0.35 and 1.76 for predicting no change", "least_change_taken_as_resolved": "0.95 eV"}, "conduction offset": {"bar": "missed, with a mean error in a change of 0.70 eV, against a bar of 0.35 and 1.42 for predicting no change", "least_change_taken_as_resolved": "0.95 eV"}}}, "warnings": ["Nothing tests how far the two crystals would react in time, or whether this interface could be grown. Other faces, endings or oxygen contents can give very different values."], "caution": "Some of these results are doubtful; see the notes after them.", "substrate": {"formula": "Te", "space_group": "P3_121", "lattice_lengths_A": [4.467, 4.467, 5.95], "face": "(10-10)", "cells_in_the_ending": 1, "outer_planes_before_relaxing": "Te, Te at 1.0 Å, Te at 2.1 Å", "hse06_gap_eV": 0.41, "r2scan_rvv10_gap_without_spin_orbit_coupling_eV": 0.34, "spin_orbit_coupling_included": true, "bare_ionisation_energy_eV": 4.7, "bare_electron_affinity_eV": 4.29}, "film": {"formula": "LaCuOS", "space_group": "P4/nmm", "lattice_lengths_A": [3.965, 3.965, 8.464], "face": "(101)", "cells_in_the_ending": 1, "outer_planes_before_relaxing": "La, CuO at 0.5 Å, S at 1.1 Å, S at 1.8 Å", "on_the_relaxed_bare_face": "each element's outermost atom lies at a depth of 0.0 Å for La, 0.2 Å for O, 0.8 Å for S and 0.9 Å for Cu", "note": "The lattice lengths are the unstrained crystal's, and the bare levels the strained film's.", "hse06_gap_eV": 2.86, "r2scan_rvv10_gap_without_spin_orbit_coupling_eV": 1.91, "spin_orbit_coupling_included": true, "bare_ionisation_energy_eV": 3.34, "bare_electron_affinity_eV": 0.49}, "fit": "3 cells of LaCuOS(101) on 4 of Te(10-10), with [10-1] along [1-210], in 106.3 Å² and 216 atoms; the film is strained by +0.1% and −4.4% in the plane and +1.9% along its normal", "values": {"valence_offset_eV": -0.01, "conduction_offset_eV": 2.43, "work_of_separation_J_per_m2": 0.47, "shortest_distance_across_A": 2.7, "interface_dipole_eV": -1.37, "alignment": "between types I and II, as the two valence edges are nearly level"}, "standard_errors": {"valence_offset_eV": 0.2, "conduction_offset_eV": 0.2, "interface_dipole_eV": 0.2}, "definitions": {"valence_offset_eV": "The film's valence edge less the substrate's.", "conduction_offset_eV": "The film's conduction edge less the substrate's.", "work_of_separation_J_per_m2": "The energy to part the interface into two relaxed slabs, with the film still strained.", "shortest_distance_across_A": "The shortest distance between an atom of the substrate and one of the film.", "interface_dipole_eV": "How far joining raises the film's levels against the substrate's, from where a common vacuum level puts them.", "standard_errors": "Rough allowances for tied endings, a field in a slab, charge in r²SCAN's bands or a semimetal's gap on the k-mesh. They aren't statistical, and leave out the method's own error."}, "search": ["the learned potential PET-MAD, with D3's dispersion, relaxed 32 placings of 2 pairs of endings, and has a work of separation of 0.61 J/m² for this one", "Te ends, before relaxing and in one cell of its face, in Te, Te at 1.0 Å, Te at 2.1 Å", "LaCuOS ends, before relaxing and in one cell of its face, in La, CuO at 0.5 Å, S at 1.1 Å, S at 1.8 Å"], "other_endings": ["in the same DFT with LaCuOS ending in S, CuO at 0.6 Å, La at 1.1 Å, La at 1.8 Å, which ranks 0.03 J/m² behind: valence offset −0.25 eV, conduction offset +2.20 eV, dipole +0.22 eV and work of separation 0.36 J/m², with a bare ionisation energy of 5.16 eV for LaCuOS and Cu–Te nearest across (its joined cell's furthest atom, of Cu, moved 1.14 Å; less sure, for charge in r²SCAN's own bands)"], "bonding": "shortest distance across 2.70 Å (Cu–Te, the film's atom first); contacts within 1.17 times their covalent radii and 0.7 Å of both atoms' shortest: Cu–Te 1.9 per nm² at 2.70–2.72 Å, La–Te 3.8 per nm² at 3.43–3.77 Å", "structure": {"cell_A": [[8.933, 0.0, 0.0], [0.0, 11.901, 0.0], [0.0, 0.0, 60.48]], "symbols": "Te Te Te Te Te Te Te Te Te Te Te Te Te Te Te Te Te Te Te Te Te Te Te Te Te Te Te Te Te Te Te Te Te Te Te Te Te Te Te Te Te Te Te Te Te Te Te Te Te Te Te Te Te Te Te Te Te Te Te Te Te Te Te Te Te Te Te Te Te Te Te Te La Cu O S S Cu O La La Cu O S S Cu O La La Cu O S S Cu O La La Cu O S S Cu O La La Cu O S S Cu O La La Cu O S S Cu O La La Cu O S S Cu O La La Cu O S S Cu O La La Cu O S S Cu O La La Cu O S S Cu O La La Cu O S S Cu O La La Cu O S S Cu O La La Cu O S S Cu O La La Cu O S S Cu O La La Cu O S S Cu O La La Cu O S S Cu O La La Cu O S S Cu O La La Cu O S S Cu O La", "substrate_atoms": 72, "positions_from_the_learned_potential_A": [[2.75, 11.79, 7.88], [1.07, 1.9, 8.8], [2.82, 3.88, 9.91], [0.57, 11.89, 11.8], [3.28, 1.98, 12.82], [0.59, 3.97, 13.84], [2.83, 0.0, 15.66], [1.05, 1.98, 16.69], [2.83, 3.97, 17.71], [0.59, 0.0, 19.53], [3.28, 1.98, 20.55], [0.59, 3.97, 21.58], [2.83, 0.0, 23.4], [1.05, 1.98, 24.42], [2.78, 3.99, 25.43], [0.59, 11.87, 27.48], [3.27, 1.91, 28.26], [0.1, 3.77, 29.76], [2.75, 5.84, 7.88], [1.07, 7.85, 8.8], [2.82, 9.83, 9.91], [0.57, 5.94, 11.8], [3.28, 7.93, 12.82], [0.59, 9.92, 13.84], [2.83, 5.95, 15.66], [1.05, 7.93, 16.69], [2.83, 9.92, 17.71], [0.59, 5.95, 19.53], [3.28, 7.93, 20.55], [0.59, 9.92, 21.58], [2.83, 5.95, 23.4], [1.05, 7.93, 24.42], [2.81, 9.9, 25.39], [0.65, 5.97, 27.95], [3.47, 8.06, 28.34], [0.29, 10.24, 29.77], [7.22, 11.79, 7.88], [5.54, 1.9, 8.8], [7.28, 3.88, 9.91], [5.04, 11.89, 11.8], [7.75, 1.98, 12.82], [5.06, 3.97, 13.84], [7.29, 0.0, 15.66], [5.52, 1.98, 16.69], [7.29, 3.97, 17.71], [5.06, 0.0, 19.53], [7.75, 1.98, 20.55], [5.06, 3.97, 21.58], [7.29, 0.0, 23.4], [5.52, 1.98, 24.42], [7.3, 4.01, 25.46], [5.1, 11.88, 27.05], [7.6, 1.86, 28.33], [5.18, 3.87, 29.07], [7.22, 5.84, 7.88], [5.54, 7.85, 8.8], [7.28, 9.83, 9.91], [5.04, 5.94, 11.8], [7.75, 7.93, 12.82], [5.06, 9.92, 13.84], [7.29, 5.95, 15.66], [5.52, 7.93, 16.69], [7.29, 9.92, 17.71], [5.06, 5.95, 19.53], [7.75, 7.93, 20.55], [5.06, 9.92, 21.58], [7.29, 5.95, 23.4], [5.52, 7.93, 24.42], [7.27, 9.94, 25.49], [5.18, 6.03, 27.22], [7.81, 7.92, 28.75], [5.19, 10.14, 29.22], [5.28, 5.32, 52.6], [8.56, 5.31, 51.7], [4.26, 7.3, 52.36], [7.5, 7.29, 51.79], [1.72, 5.32, 50.85], [0.53, 7.3, 50.22], [4.96, 5.31, 50.41], [3.77, 7.3, 49.93], [6.87, 5.31, 49.01], [1.25, 5.32, 48.55], [5.71, 7.3, 48.56], [0.07, 7.3, 47.9], [3.24, 5.32, 47.31], [2.1, 7.3, 46.67], [6.55, 5.31, 46.72], [5.42, 7.29, 46.2], [8.48, 5.32, 45.41], [2.86, 5.32, 44.93], [7.35, 7.3, 44.88], [1.72, 7.3, 44.29], [4.85, 5.32, 43.65], [3.71, 7.3, 43.01], [8.16, 5.31, 43.06], [7.03, 7.29, 42.54], [1.15, 5.32, 41.75], [4.47, 5.32, 41.28], [0.02, 7.3, 41.23], [3.33, 7.3, 40.63], [6.46, 5.32, 39.99], [5.31, 7.3, 39.35], [0.83, 5.31, 39.41], [8.64, 7.29, 38.89], [2.76, 5.32, 38.09], [6.08, 5.32, 37.62], [1.63, 7.3, 37.57], [4.93, 7.3, 36.98], [8.1, 5.31, 36.43], [6.94, 7.29, 35.74], [2.48, 5.31, 35.77], [1.33, 7.3, 35.27], [4.4, 5.32, 34.34], [7.64, 5.3, 34.03], [3.23, 7.3, 33.91], [6.48, 7.3, 33.45], [0.75, 5.34, 32.78], [8.55, 7.29, 32.58], [3.92, 5.35, 32.03], [2.86, 7.29, 31.65], [5.28, 9.28, 52.6], [8.56, 9.28, 51.7], [4.26, 11.26, 52.36], [7.5, 11.26, 51.79], [1.72, 9.28, 50.85], [0.53, 11.26, 50.22], [4.96, 9.28, 50.41], [3.77, 11.26, 49.93], [6.87, 9.28, 49.01], [1.25, 9.28, 48.55], [5.71, 11.26, 48.56], [0.07, 11.27, 47.9], [3.24, 9.28, 47.31], [2.1, 11.27, 46.67], [6.55, 9.28, 46.72], [5.42, 11.26, 46.2], [8.48, 9.29, 45.41], [2.86, 9.29, 44.93], [7.35, 11.27, 44.88], [1.72, 11.27, 44.29], [4.85, 9.28, 43.65], [3.71, 11.27, 43.01], [8.16, 9.28, 43.06], [7.03, 11.26, 42.54], [1.15, 9.29, 41.75], [4.47, 9.29, 41.28], [0.02, 11.27, 41.23], [3.33, 11.27, 40.63], [6.46, 9.28, 39.99], [5.31, 11.27, 39.35], [0.83, 9.28, 39.41], [8.64, 11.26, 38.89], [2.76, 9.29, 38.09], [6.08, 9.29, 37.62], [1.63, 11.27, 37.57], [4.93, 11.27, 36.98], [8.09, 9.28, 36.43], [6.94, 11.27, 35.72], [2.49, 9.29, 35.76], [1.33, 11.27, 35.24], [4.39, 9.28, 34.33], [7.63, 9.3, 34.06], [3.23, 11.27, 33.87], [6.53, 11.26, 33.4], [0.72, 9.25, 32.83], [8.57, 11.24, 32.27], [3.92, 9.25, 32.01], [3.03, 11.3, 31.59], [5.28, 1.35, 52.6], [8.56, 1.34, 51.7], [4.26, 3.33, 52.36], [7.5, 3.33, 51.79], [1.72, 1.35, 50.85], [0.53, 3.33, 50.22], [4.96, 1.35, 50.41], [3.77, 3.33, 49.93], [6.87, 1.35, 49.01], [1.25, 1.35, 48.55], [5.71, 3.33, 48.56], [0.07, 3.33, 47.9], [3.24, 1.35, 47.31], [2.1, 3.33, 46.67], [6.55, 1.35, 46.72], [5.42, 3.33, 46.2], [8.48, 1.35, 45.41], [2.86, 1.36, 44.93], [7.35, 3.33, 44.88], [1.72, 3.34, 44.29], [4.85, 1.35, 43.65], [3.71, 3.33, 43.01], [8.16, 1.35, 43.06], [7.03, 3.33, 42.54], [1.15, 1.35, 41.75], [4.47, 1.36, 41.28], [0.02, 3.33, 41.23], [3.33, 3.34, 40.63], [6.46, 1.35, 39.99], [5.31, 3.33, 39.35], [0.83, 1.35, 39.41], [8.64, 3.33, 38.89], [2.76, 1.35, 38.09], [6.08, 1.36, 37.62], [1.63, 3.33, 37.57], [4.93, 3.34, 36.98], [8.1, 1.34, 36.4], [6.94, 3.33, 35.73], [2.48, 1.35, 35.75], [1.33, 3.33, 35.25], [4.42, 1.35, 34.34], [7.66, 1.34, 33.99], [3.23, 3.32, 33.89], [6.52, 3.33, 33.42], [0.72, 1.33, 32.65], [8.57, 3.34, 32.38], [4.01, 1.36, 32.02], [3.0, 3.33, 31.61]], "relaxed_positions_A": [[2.75, 11.79, 7.88], [1.07, 1.9, 8.8], [2.82, 3.88, 9.91], [0.57, 11.89, 11.8], [3.28, 1.98, 12.82], [0.59, 3.97, 13.84], [2.83, 0.0, 15.66], [1.05, 1.98, 16.69], [2.83, 3.97, 17.71], [0.59, 0.0, 19.53], [3.28, 1.98, 20.55], [0.59, 3.97, 21.58], [2.83, 0.0, 23.4], [1.05, 1.98, 24.42], [2.8, 3.98, 25.42], [0.59, 11.83, 27.45], [3.27, 1.89, 28.18], [0.09, 3.83, 29.73], [2.75, 5.84, 7.88], [1.07, 7.85, 8.8], [2.82, 9.83, 9.91], [0.57, 5.94, 11.8], [3.28, 7.93, 12.82], [0.59, 9.92, 13.84], [2.83, 5.95, 15.66], [1.05, 7.93, 16.69], [2.83, 9.92, 17.71], [0.59, 5.95, 19.53], [3.28, 7.93, 20.55], [0.59, 9.92, 21.58], [2.83, 5.95, 23.4], [1.05, 7.93, 24.42], [2.83, 9.92, 25.41], [0.61, 5.94, 27.71], [3.37, 7.99, 28.26], [0.23, 10.19, 29.78], [7.22, 11.79, 7.88], [5.54, 1.9, 8.8], [7.28, 3.88, 9.91], [5.04, 11.89, 11.8], [7.75, 1.98, 12.82], [5.06, 3.97, 13.84], [7.29, 0.0, 15.66], [5.52, 1.98, 16.69], [7.29, 3.97, 17.71], [5.06, 0.0, 19.53], [7.75, 1.98, 20.55], [5.06, 3.97, 21.58], [7.29, 0.0, 23.4], [5.52, 1.98, 24.42], [7.3, 3.98, 25.46], [5.09, 11.85, 27.07], [7.65, 1.85, 28.3], [5.14, 3.85, 29.05], [7.22, 5.84, 7.88], [5.54, 7.85, 8.8], [7.28, 9.83, 9.91], [5.04, 5.94, 11.8], [7.75, 7.93, 12.82], [5.06, 9.92, 13.84], [7.29, 5.95, 15.66], [5.52, 7.93, 16.69], [7.29, 9.92, 17.71], [5.06, 5.95, 19.53], [7.75, 7.93, 20.55], [5.06, 9.92, 21.58], [7.29, 5.95, 23.4], [5.52, 7.93, 24.42], [7.3, 9.92, 25.47], [5.12, 5.96, 27.18], [7.77, 7.88, 28.61], [5.12, 10.03, 29.19], [5.3, 5.31, 52.64], [8.58, 5.31, 51.74], [4.28, 7.3, 52.4], [7.52, 7.29, 51.83], [1.74, 5.31, 50.9], [0.55, 7.3, 50.27], [4.98, 5.31, 50.46], [3.79, 7.3, 49.98], [6.89, 5.31, 49.06], [1.27, 5.32, 48.59], [5.73, 7.3, 48.6], [0.09, 7.3, 47.94], [3.26, 5.31, 47.35], [2.12, 7.3, 46.71], [6.57, 5.31, 46.77], [5.44, 7.29, 46.25], [8.5, 5.32, 45.45], [2.88, 5.32, 44.98], [7.37, 7.3, 44.93], [1.74, 7.3, 44.34], [4.87, 5.31, 43.7], [3.73, 7.3, 43.05], [8.18, 5.31, 43.11], [7.05, 7.29, 42.59], [1.17, 5.32, 41.8], [4.49, 5.32, 41.32], [0.04, 7.3, 41.27], [3.35, 7.3, 40.68], [6.48, 5.31, 40.04], [5.33, 7.3, 39.4], [0.85, 5.31, 39.45], [8.66, 7.29, 38.93], [2.78, 5.32, 38.14], [6.1, 5.32, 37.67], [1.65, 7.3, 37.61], [4.95, 7.3, 37.02], [8.11, 5.32, 36.44], [6.94, 7.3, 35.76], [2.5, 5.31, 35.78], [1.34, 7.3, 35.32], [4.4, 5.32, 34.36], [7.67, 5.3, 34.08], [3.23, 7.31, 33.91], [6.48, 7.3, 33.47], [0.72, 5.33, 32.73], [8.54, 7.28, 32.6], [3.92, 5.34, 32.0], [2.89, 7.29, 31.67], [5.3, 9.28, 52.64], [8.58, 9.28, 51.74], [4.28, 11.26, 52.4], [7.52, 11.26, 51.83], [1.74, 9.28, 50.9], [0.55, 11.26, 50.27], [4.98, 9.28, 50.46], [3.79, 11.26, 49.98], [6.89, 9.28, 49.06], [1.27, 9.28, 48.59], [5.73, 11.26, 48.6], [0.09, 11.26, 47.94], [3.26, 9.28, 47.35], [2.12, 11.27, 46.71], [6.57, 9.28, 46.77], [5.44, 11.26, 46.25], [8.5, 9.29, 45.45], [2.88, 9.29, 44.98], [7.37, 11.27, 44.93], [1.74, 11.27, 44.34], [4.87, 9.28, 43.7], [3.73, 11.27, 43.05], [8.18, 9.28, 43.11], [7.05, 11.26, 42.59], [1.17, 9.29, 41.8], [4.49, 9.29, 41.32], [0.04, 11.27, 41.27], [3.35, 11.27, 40.68], [6.48, 9.28, 40.04], [5.33, 11.27, 39.4], [0.85, 9.28, 39.45], [8.66, 11.26, 38.93], [2.78, 9.29, 38.14], [6.1, 9.29, 37.67], [1.65, 11.27, 37.61], [4.95, 11.27, 37.02], [8.11, 9.28, 36.44], [6.94, 11.26, 35.74], [2.5, 9.29, 35.78], [1.34, 11.26, 35.29], [4.4, 9.28, 34.35], [7.67, 9.29, 34.09], [3.23, 11.28, 33.87], [6.56, 11.26, 33.41], [0.7, 9.25, 32.77], [8.55, 11.22, 32.21], [3.94, 9.26, 31.98], [3.01, 11.3, 31.62], [5.3, 1.35, 52.64], [8.58, 1.34, 51.74], [4.28, 3.33, 52.4], [7.52, 3.33, 51.83], [1.74, 1.35, 50.9], [0.55, 3.33, 50.27], [4.98, 1.35, 50.46], [3.79, 3.33, 49.98], [6.89, 1.35, 49.06], [1.27, 1.35, 48.59], [5.73, 3.33, 48.6], [0.09, 3.33, 47.94], [3.26, 1.35, 47.35], [2.12, 3.33, 46.71], [6.57, 1.35, 46.77], [5.44, 3.32, 46.25], [8.5, 1.35, 45.45], [2.88, 1.35, 44.98], [7.37, 3.33, 44.93], [1.74, 3.33, 44.34], [4.87, 1.35, 43.7], [3.73, 3.33, 43.05], [8.18, 1.35, 43.11], [7.05, 3.32, 42.59], [1.17, 1.35, 41.8], [4.49, 1.35, 41.32], [0.04, 3.33, 41.27], [3.35, 3.33, 40.68], [6.48, 1.35, 40.04], [5.33, 3.33, 39.4], [0.85, 1.35, 39.45], [8.66, 3.32, 38.93], [2.78, 1.35, 38.14], [6.1, 1.35, 37.67], [1.65, 3.33, 37.61], [4.95, 3.33, 37.02], [8.1, 1.35, 36.39], [6.94, 3.34, 35.76], [2.49, 1.34, 35.76], [1.34, 3.33, 35.3], [4.43, 1.35, 34.37], [7.72, 1.34, 34.0], [3.24, 3.32, 33.9], [6.53, 3.33, 33.44], [0.66, 1.33, 32.53], [8.53, 3.33, 32.34], [4.01, 1.36, 31.99], [2.97, 3.32, 31.65]], "largest_force_eV_per_A": 0.041}, "notes_on_the_results": {"warnings": ["In the slab of LaCuOS, the elements' potentials have shifted from the bulk's by amounts that differ by 0.26 eV, and their mean places its edges.", "In r²SCAN's narrower gaps the two crystals' bands overlap, so charge that passes between them may make the offsets too small."]}, "run_times": ["structure search with the learned potential PET-MAD and D3 (216 atoms): 383 s on 16 vCPUs (AMD EPYC).", "r²SCAN+rVV10 potentials and edges of a bulk crystal in our DFT code, 2 runs (3 to 8 atoms): 4 s each on 16 vCPUs (AMD EPYC).", "HSE06 band edges of a bulk crystal in our DFT code, 2 runs (3 to 8 atoms): 7 to 9 s each on 16 vCPUs (AMD EPYC).", "r²SCAN+rVV10 relaxation of a slab in our DFT code, 5 runs (72 to 216 atoms): 183 to 3,265 s each on 16 vCPUs (Intel Xeon).", "r²SCAN+rVV10 single point of a slab in our DFT code, 5 runs (72 to 216 atoms): 146 to 1,590 s each on 16 vCPUs (Intel Xeon)."]}